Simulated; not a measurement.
{"material": "LaNi2Si", "structure_type": "space group R-3m", "space_group": "R-3m (166)", "method": "Plane-wave PAW DFT, on a perfect, fully ordered crystal. r²SCAN, PBEsol and RPBE each relaxed it at 0 K within its space group, and searched its primitive cell for a lower electronic or magnetic state. Each keeps its own lattice. The main method is r²SCAN, whose lattice and moments any further method takes, with no such search. Spin–orbit coupling is left out unless it's named. The values are thermal means at 295 K over the interpolated bands' Fermi surface, of both spins. ρλ is the resistivity times the mean free path if every state has the same path, and at equal specularity and reflection a lower one usually means that walls and grain boundaries cost less. Its mean is that of the mean conductivity. The ballistic conductance is per area of the named plane. Sheets are counted in the double-zone scheme where the space group sticks bands together. These values have no lab check of their own.", "conventional_cell_by_method": {"r²SCAN": {"a_A": 3.9846, "c_A": 15.1535}, "PBEsol": {"a_A": 3.9712, "c_A": 14.8793}, "RPBE": {"a_A": 4.0572, "c_A": 15.2432}}, "primitive_cell_in_r²SCAN": {"vectors_A": [[1.9923, 1.1502, 5.0512], [-1.9923, 1.1502, 5.0512], [0.0, -2.3005, 5.0512]], "fractional_sites": [["La", 0.0, 0.0, 0.0], ["Ni", 0.1976, 0.1976, 0.1976], ["Ni", 0.8024, 0.8024, 0.8024], ["Si", 0.5, 0.5, 0.5]]}, "by_method": {"r²SCAN": {"rho_lambda_1e-16_ohm_m2": {"along a": 9.23, "along c": 26.1, "mean": 11.8}, "ballistic_conductance_1e15_S_m2": {"(0001)": 0.366, "(10-10)": 0.737, "(11-20)": 0.719, "(10-11)": 0.736, "mean over all planes": 0.637}, "area_of_both_spins_per_A2": 26.0, "mean_speed_1e5_m_s": 5.92, "states_per_eV_and_atom": 0.547}, "PBEsol": {"rho_lambda_1e-16_ohm_m2": {"along a": 8.6, "along c": 22.1, "mean": 10.8}, "ballistic_conductance_1e15_S_m2": {"(0001)": 0.421, "(10-10)": 0.794, "(11-20)": 0.775, "(10-11)": 0.795, "mean over all planes": 0.694}, "area_of_both_spins_per_A2": 28.3, "mean_speed_1e5_m_s": 5.49, "states_per_eV_and_atom": 0.675}, "RPBE": {"rho_lambda_1e-16_ohm_m2": {"along a": 9.12, "along c": 25.3, "mean": 11.6}, "ballistic_conductance_1e15_S_m2": {"(0001)": 0.374, "(10-10)": 0.745, "(11-20)": 0.728, "(10-11)": 0.745, "mean over all planes": 0.647}, "area_of_both_spins_per_A2": 26.4, "mean_speed_1e5_m_s": 5.41, "states_per_eV_and_atom": 0.663}, "r²SCAN with spin–orbit coupling": {"rho_lambda_1e-16_ohm_m2": {"along a": 9.28, "along c": 26.2, "mean": 11.8}, "ballistic_conductance_1e15_S_m2": {"(0001)": 0.366, "(10-10)": 0.733, "(11-20)": 0.716, "(10-11)": 0.732, "mean over all planes": 0.634}, "area_of_both_spins_per_A2": 25.9, "mean_speed_1e5_m_s": 5.89, "states_per_eV_and_atom": 0.546}, "LAK": {"rho_lambda_1e-16_ohm_m2": {"along a": 9.28, "along c": 26.1, "mean": 11.8}, "ballistic_conductance_1e15_S_m2": {"(0001)": 0.366, "(10-10)": 0.733, "(11-20)": 0.717, "(10-11)": 0.731, "mean over all planes": 0.635}, "area_of_both_spins_per_A2": 25.9, "mean_speed_1e5_m_s": 5.94, "states_per_eV_and_atom": 0.534}, "TASK": {"rho_lambda_1e-16_ohm_m2": {"along a": 9.33, "along c": 30.9, "mean": 12.2}, "ballistic_conductance_1e15_S_m2": {"(0001)": 0.327, "(10-10)": 0.723, "(11-20)": 0.709, "(10-11)": 0.719, "mean over all planes": 0.617}, "area_of_both_spins_per_A2": 25.1, "mean_speed_1e5_m_s": 6.4, "states_per_eV_and_atom": 0.478}, "HSE06": {"rho_lambda_1e-16_ohm_m2": {"along a": 9.24, "along c": 25.5, "mean": 11.7}, "ballistic_conductance_1e15_S_m2": {"(0001)": 0.368, "(10-10)": 0.735, "(11-20)": 0.718, "(10-11)": 0.735, "mean over all planes": 0.639}, "area_of_both_spins_per_A2": 26.0, "mean_speed_1e5_m_s": 7.3, "states_per_eV_and_atom": 0.441}}, "mean_rho_lambda": {"range_across_methods_as_percent_of_their_mean": 12.0, "over_copper's_in_the_same_functional": {"r²SCAN": 1.79, "PBEsol": 1.66, "RPBE": 1.67, "r²SCAN with spin–orbit coupling": 1.8, "LAK": 1.79, "TASK": 1.85, "HSE06": 1.78}}, "sheets_in_r²SCAN_at_0_K_with_at_least_1_percent_of_the_area": [{"copies": 1, "form": "open", "percent_of_the_area": 42.0, "mean_speed_1e5_m_s": 6.16}, {"copies": 1, "form": "open", "percent_of_the_area": 36.0, "mean_speed_1e5_m_s": 4.41}, {"copies": 1, "form": "closed, around holes", "percent_of_the_area": 22.0, "mean_speed_1e5_m_s": 7.96}], "percent_of_the_projected_states_within_0.1_eV_of_the_Fermi_level_in_r²SCAN": {"La s": 3, "La p": 1, "La d": 30, "La f": 3, "Ni s": 3, "Ni p": 4, "Ni d": 39, "Si s": 1, "Si p": 16}, "run_times": ["r²SCAN relaxation of the crystal, with a search for lower electronic states, in the DFT code (4 atoms): 102 s on 32 vCPUs (Intel Xeon).", "PBEsol relaxation of the crystal, with a search for lower electronic states, in the DFT code (4 atoms): 47 s on 32 vCPUs (AMD EPYC).", "RPBE relaxation of the crystal, with a search for lower electronic states, in the DFT code (4 atoms): 75 s on 32 vCPUs (AMD EPYC).", "r²SCAN Fermi surface, in the DFT code (4 atoms): 47 s on 16 vCPUs (AMD EPYC 9755).", "PBEsol Fermi surface, in the DFT code (4 atoms): 14 s on 16 vCPUs (Intel Xeon).", "RPBE Fermi surface, in the DFT code (4 atoms): 25 s on 16 vCPUs (AMD EPYC 9755).", "r²SCAN with spin–orbit coupling Fermi surface, in the DFT code (4 atoms): 63 s on 16 vCPUs (Intel Xeon).", "LAK Fermi surface, in the DFT code (4 atoms): 27 s on 16 vCPUs (Intel Xeon Platinum 8488C).", "TASK Fermi surface, in the DFT code (4 atoms): 82 s on 16 vCPUs (Intel Xeon).", "HSE06 Fermi surface, in the DFT code (4 atoms): 41 s on 16 vCPUs (Intel Xeon 6975P-C)."]}